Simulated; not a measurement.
{"material": "I4/mmm MoSi₂(001) on Pnma SrY₂O₄(001)", "family": "metals on semiconductors and insulators", "design": {"substrate": "SrY2O4", "film": "MoSi2", "fit": 1}, "method": "One abrupt interface between two stoichiometric slabs in vacuum, at 0 K, with the film strained to the substrate. Indices are on the axes of each space group's standard setting. Each crystal was relaxed beforehand in r²SCAN+rVV10 in VASP. The learned potential PET-MAD ranked its faces and endings, and with D3 chose the arrangement, and but for magnetic metals and some other magnets set the film's thinning and inner displacements and each slab's far face, which DFT holds as they are. r²SCAN+rVV10 in our DFT code (PAW, 480 eV, dipole correction) relaxed up to 6 Å on each side of the interface, and the same atoms of each slab alone, for up to three pairs of endings. The values are those of the pair with the highest work of separation less the cost of its two cuts, which is the potential's less what the bare slabs gain in DFT. Band edges are those of the unstrained bulk crystals in HSE06, plus any spin–orbit shift from r²SCAN in VASP, lined up by the atoms' potentials in each slab's middle, and followed to the interface along any field there.", "check_against_measurements": {"summary": "The barriers were compared with published measurements on 249 pairs, whatever face was measured and with a pair's two barriers related by its measured gap, and were 0.45 eV off for electrons and 0.53 for holes (root mean square), with the largest misses on wide gaps. Their differences between two substrates under one metal beat predicting none, though for electrons only narrowly without the gaps of over 5 eV, but those between two metals on one substrate didn't: they were 0.44 eV off against 0.38, though 70% of those measured at 0.2 eV or more had the right sign. The works were compared with those of 62 pairs, mostly from liquid drops on ceramics or glass and then raised by 28% (the median by which the solid metals' calculated surface energies exceed their liquids' measured surface tensions), and were 0.76 J/m² too high on average, most of all on nitrides, SiC and diamond, and their differences were worse than predicting none (1.04 against 0.54 J/m²). The dipole is unchecked. Where two metals' barriers were calculated to differ by 0.65 eV or more, the measured difference was typically a third of that, so a ranking of metals is the calculation's, and may not hold in real contacts. The 25 electron barriers that were calculated at 0.6 eV or less, with 1.5 eV or more for holes, were 0.5 eV too low on average. About a fifth of the library was added after this comparison: most of its magnets, ordered alloys and semimetals, every crystal of over 24 atoms, and those with Pr, Nd or a noble gas. Eleven electron barriers with those metals, seven of them Cr's, were then 0.77 eV off, or 0.43 without Cr on BN, which was 2.2 eV too low. Three more were stopped unfinished.", "properties": {"electron barrier": {"bar": "missed, with an error in a change of substrate of 0.63 eV, against a bar of 0.40 and 1.31 for predicting no change", "least_change_taken_as_resolved": "0.65 eV"}, "hole barrier": {"bar": "missed, with an error in a change of substrate of 0.80 eV, against a bar of 0.40 and 1.71 for predicting no change", "least_change_taken_as_resolved": "0.8 eV"}}, "failed": {"a barrier's change between two metals on one substrate": "an error of 0.44 eV, against a bar of 0.40 and 0.38 for predicting no change", "work of separation": "an error in a change of 1.04 J/m², against a bar of 0.45 and 0.54 for predicting no change"}}, "known_limit": "Against measurements of liquid metals on crystals with a gap, this method's works of separation did worse than predicting no change. They are those of ideal, clean faces, and can be many times the measured ones, above all on diamond, SiC and nitrides.", "warnings": ["Only those faces of SrY₂O₄ that have small cells were tried, so it may have one of lower energy.", "Nothing tests how far the two crystals would react in time, or whether this interface could be grown. Other faces, endings or oxygen contents can give very different values."], "substrate": {"formula": "SrY2O4", "space_group": "Pnma", "lattice_lengths_A": [10.03, 3.404, 11.889], "face": "(001)", "cells_in_the_ending": 1, "outer_planes_before_relaxing": "O, O at 0.5 Å, Sr at 0.8 Å, Y₂ at 1.3 Å", "on_the_relaxed_bare_face": "each element's outermost atom lies at a depth of 0.0 Å for O, 0.8 Å for Sr and 0.9 Å for Y", "hse06_gap_eV": 5.3, "r2scan_rvv10_gap_without_spin_orbit_coupling_eV": 4.25, "spin_orbit_coupling_included": true, "bare_ionisation_energy_eV": 6.36, "bare_electron_affinity_eV": 1.06}, "film": {"formula": "MoSi2", "space_group": "I4/mmm", "lattice_lengths_A": [3.198, 3.198, 7.817], "face": "(001)", "cells_in_the_ending": 1, "outer_planes_before_relaxing": "Si, Mo at 1.3 Å, Si at 2.6 Å", "on_the_relaxed_bare_face": "each element's outermost atom lies at a depth of 0.0 Å for Si and 1.2 Å for Mo", "note": "The lattice lengths are the unstrained crystal's, and the bare levels the strained film's.", "bare_work_function_eV": 4.6}, "fit": "10 cells of MoSi₂(001) on 3 of SrY₂O₄(001), with [3-10] along [100], in 102.4 Å² and 258 atoms; the film is strained by +1.0% and −0.8% in the plane and +0.3% along its normal", "values": {"electron_barrier_eV": 1.74, "hole_barrier_eV": 3.56, "work_of_separation_J_per_m2": 1.69, "shortest_distance_across_A": 1.66, "interface_dipole_eV": 1.8}, "standard_errors": {}, "definitions": {"electron_barrier_eV": "The substrate's conduction edge less the Fermi level.", "hole_barrier_eV": "The Fermi level less the substrate's valence edge.", "work_of_separation_J_per_m2": "The energy to part the interface into two relaxed slabs, with the film still strained.", "shortest_distance_across_A": "The shortest distance between an atom of the substrate and one of the film.", "interface_dipole_eV": "How far joining raises the film's levels against the substrate's, from where a common vacuum level puts them."}, "search": ["the learned potential PET-MAD, with D3's dispersion, relaxed 32 placings, and has a work of separation of 1.68 J/m² for this one", "SrY₂O₄ ends, before relaxing and in one cell of its face, in O, O at 0.5 Å, Sr at 0.8 Å, Y₂ at 1.3 Å", "MoSi₂ ends, before relaxing and in one cell of its face, in Si, Mo at 1.3 Å, Si at 2.6 Å"], "other_endings": [], "bonding": "shortest distance across 1.66 Å (Si–O, the film's atom first); contacts within 1.17 times their covalent radii and 0.7 Å of both atoms' shortest: Si–O 3.9 per nm² at 1.66–1.75 Å, Si–Sr 4.9 per nm² at 2.98–3.47 Å, Si–Y 4.9 per nm² at 3.07–3.48 Å, Mo–Sr 1.0 per nm² at 3.84 Å, Mo–Y 1.0 per nm² at 4.01 Å", "structure": {"cell_A": [[0.0, 10.03, 0.0], [-10.211, 0.0, 0.0], [0.0, 0.0, 48.0]], "symbols": "O O Sr Y Y O O O O Y Y Sr O O O O Sr Y Y O O O O Y Y Sr O O O O Sr Y Y O O O O Y Y Sr O O O O Sr Y Y O O O O Y Y Sr O O O O Sr Y Y O O O O Y Y Sr O O O O Sr Y Y O O O O Y Y Sr O O O O Sr Y Y O O O O Y Y Sr O O O O Sr Y Y O O O O Y Y Sr O O O O Sr Y Y O O O O Y Y Sr O O O O Sr Y Y O O O O Y Y Sr O O O O Sr Y Y O O O O Y Y Sr O O O O Sr Y Y O O O O Y Y Sr O O Si Mo Si Si Mo Si Si Mo Si Si Mo Si Si Mo Si Si Mo Si Si Mo Si Si Mo Si Si Mo Si Si Mo Si Si Mo Si Si Mo Si Si Mo Si Si Mo Si Si Mo Si Si Mo Si Si Mo Si Si Mo Si Si Mo Si Si Mo Si Si Mo Si Si Mo Si Si Mo Si Si Mo Si Si Mo Si Si Mo Si Si Mo Si Si Mo Si Si Mo Si Si Mo Si", "substrate_atoms": 168, "positions_from_the_learned_potential_A": [[-5.96, 9.71, 6.72], [-4.25, 2.81, 7.3], [-5.96, 7.52, 7.47], [-5.96, 3.99, 7.86], [-4.25, 0.62, 7.65], [-4.26, 5.67, 7.95], [-4.26, 8.54, 8.97], [-5.96, 1.19, 9.34], [-5.96, 4.26, 10.0], [-5.96, 9.24, 10.41], [-4.26, 5.8, 10.4], [-4.26, 2.4, 10.79], [-5.96, 7.08, 11.2], [-4.25, 9.88, 11.64], [-4.25, 4.87, 12.44], [-5.96, 2.12, 12.93], [-4.25, 7.5, 13.23], [-4.25, 0.78, 13.69], [-5.96, 4.24, 13.7], [-5.96, 9.28, 14.09], [-5.96, 6.28, 14.78], [-4.25, 3.75, 15.25], [-4.25, 0.75, 15.94], [-4.25, 5.79, 16.33], [-5.96, 9.25, 16.34], [-5.96, 2.53, 16.8], [-4.25, 7.91, 17.1], [-5.96, 5.16, 17.59], [-5.96, 0.15, 18.39], [-4.25, 2.89, 18.87], [-5.96, 7.55, 19.18], [-5.96, 4.24, 19.63], [-4.25, 0.77, 19.64], [-4.25, 5.77, 20.04], [-4.25, 8.76, 20.73], [-5.96, 1.27, 21.19], [-5.96, 4.26, 21.88], [-5.96, 9.26, 22.27], [-4.25, 5.79, 22.29], [-4.25, 2.48, 22.74], [-5.96, 7.14, 23.05], [-4.25, 9.88, 23.53], [-4.29, 4.84, 24.3], [-5.97, 2.1, 24.85], [-4.26, 7.5, 25.09], [-4.27, 0.76, 25.58], [-5.95, 4.22, 25.58], [-5.89, 9.25, 26.06], [-5.85, 6.19, 26.77], [-4.25, 3.72, 27.09], [-4.27, 0.7, 27.86], [-4.23, 5.78, 28.18], [-5.97, 9.17, 28.35], [-6.05, 2.42, 28.55], [-3.93, 7.95, 29.21], [-5.72, 4.61, 29.41], [-2.55, 9.71, 6.72], [-0.85, 2.81, 7.3], [-2.55, 7.52, 7.47], [-2.55, 3.99, 7.86], [-0.85, 0.62, 7.65], [-0.86, 5.67, 7.95], [-0.85, 8.54, 8.97], [-2.55, 1.19, 9.34], [-2.55, 4.26, 10.0], [-2.55, 9.24, 10.41], [-0.85, 5.8, 10.4], [-0.85, 2.4, 10.79], [-2.55, 7.08, 11.2], [-0.85, 9.88, 11.64], [-0.85, 4.87, 12.44], [-2.55, 2.12, 12.93], [-0.85, 7.5, 13.23], [-0.85, 0.78, 13.69], [-2.55, 4.24, 13.7], [-2.55, 9.28, 14.09], [-2.55, 6.28, 14.78], [-0.85, 3.75, 15.25], [-0.85, 0.75, 15.94], [-0.85, 5.79, 16.33], [-2.55, 9.25, 16.34], [-2.55, 2.53, 16.8], [-0.85, 7.91, 17.1], [-2.55, 5.16, 17.59], [-2.55, 0.15, 18.39], [-0.85, 2.89, 18.87], [-2.55, 7.55, 19.18], [-2.55, 4.24, 19.63], [-0.85, 0.77, 19.64], [-0.85, 5.77, 20.04], [-0.85, 8.76, 20.73], [-2.55, 1.27, 21.19], [-2.55, 4.26, 21.88], [-2.55, 9.26, 22.27], [-0.85, 5.79, 22.29], [-0.85, 2.48, 22.74], [-2.55, 7.14, 23.05], [-0.85, 9.88, 23.53], [-0.85, 4.84, 24.31], [-2.56, 2.1, 24.79], [-0.84, 7.56, 25.19], [-0.85, 0.79, 25.54], [-2.57, 4.23, 25.49], [-2.59, 9.31, 25.97], [-2.69, 6.2, 26.62], [-0.88, 3.75, 27.08], [-0.88, 0.82, 27.83], [-0.86, 5.84, 27.99], [-2.44, 9.33, 28.19], [-2.67, 2.61, 28.55], [-0.88, 7.95, 27.85], [-2.47, 5.03, 29.39], [-9.36, 9.71, 6.72], [-7.66, 2.81, 7.3], [-9.36, 7.52, 7.47], [-9.36, 3.99, 7.86], [-7.66, 0.62, 7.65], [-7.66, 5.67, 7.95], [-7.66, 8.54, 8.97], [-9.36, 1.19, 9.34], [-9.36, 4.26, 10.0], [-9.36, 9.24, 10.41], [-7.66, 5.8, 10.4], [-7.66, 2.4, 10.79], [-9.36, 7.08, 11.2], [-7.66, 9.88, 11.64], [-7.66, 4.87, 12.44], [-9.36, 2.12, 12.93], [-7.66, 7.5, 13.23], [-7.66, 0.78, 13.69], [-9.36, 4.24, 13.7], [-9.36, 9.28, 14.09], [-9.36, 6.28, 14.78], [-7.66, 3.75, 15.25], [-7.66, 0.75, 15.94], [-7.66, 5.79, 16.33], [-9.36, 9.25, 16.34], [-9.36, 2.53, 16.8], [-7.66, 7.91, 17.1], [-9.36, 5.16, 17.59], [-9.36, 0.15, 18.39], [-7.66, 2.89, 18.87], [-9.36, 7.55, 19.18], [-9.36, 4.24, 19.63], [-7.66, 0.77, 19.64], [-7.66, 5.77, 20.04], [-7.66, 8.76, 20.73], [-9.36, 1.27, 21.19], [-9.36, 4.26, 21.88], [-9.36, 9.26, 22.27], [-7.66, 5.79, 22.29], [-7.66, 2.48, 22.74], [-9.36, 7.14, 23.05], [-7.66, 9.88, 23.53], [-7.62, 4.85, 24.32], [-9.34, 2.09, 24.82], [-7.65, 7.48, 25.31], [-7.65, 0.72, 25.56], [-9.34, 4.23, 25.51], [-9.37, 9.32, 25.94], [-9.3, 6.11, 26.62], [-7.68, 3.76, 27.18], [-7.67, 0.73, 27.85], [-7.6, 5.77, 28.31], [-9.34, 9.15, 28.18], [-9.48, 2.47, 28.5], [-7.63, 7.9, 27.98], [-9.48, 5.92, 29.47], [-4.48, 1.17, 41.28], [-6.52, 2.18, 40.04], [-4.48, 1.17, 38.79], [-2.44, 0.17, 37.48], [-4.48, 1.18, 36.21], [-6.52, 2.18, 34.92], [-4.47, 1.17, 33.6], [-6.49, 2.21, 32.35], [-4.47, 1.15, 31.08], [-1.41, 2.18, 41.28], [-3.46, 3.18, 40.04], [-1.41, 2.18, 38.79], [-9.58, 1.18, 37.48], [-1.41, 2.18, 36.21], [-3.46, 3.18, 34.91], [-1.43, 2.16, 33.61], [-3.47, 3.19, 32.35], [-1.32, 2.15, 31.14], [-8.56, 3.18, 41.28], [-0.39, 4.18, 40.04], [-8.56, 3.18, 38.79], [-6.52, 2.18, 37.48], [-8.56, 3.18, 36.21], [-0.39, 4.18, 34.92], [-8.55, 3.18, 33.63], [-0.39, 4.17, 32.39], [-8.45, 3.28, 31.14], [-3.45, 8.19, 41.28], [-5.5, 9.2, 40.04], [-3.46, 8.2, 38.79], [-1.41, 7.19, 37.48], [-3.46, 8.2, 36.21], [-5.5, 9.2, 34.91], [-3.45, 8.2, 33.6], [-5.5, 9.19, 32.35], [-3.64, 8.06, 30.94], [-0.39, 9.2, 41.28], [-2.44, 0.17, 40.04], [-0.39, 9.2, 38.79], [-8.56, 8.2, 37.48], [-0.39, 9.2, 36.21], [-2.43, 0.16, 34.9], [-0.39, 9.2, 33.57], [-2.45, 0.13, 32.29], [-0.41, 9.2, 30.99], [-7.54, 0.17, 41.28], [-9.58, 1.18, 40.04], [-7.54, 0.17, 38.79], [-5.5, 9.2, 37.48], [-7.54, 0.17, 36.21], [-9.58, 1.17, 34.92], [-7.53, 0.18, 33.6], [-9.55, 1.18, 32.36], [-7.54, 0.16, 31.06], [-2.43, 5.19, 41.28], [-4.48, 6.19, 40.04], [-2.43, 5.19, 38.79], [-0.39, 4.19, 37.48], [-2.43, 5.19, 36.21], [-4.48, 6.2, 34.93], [-2.43, 5.18, 33.64], [-4.46, 6.18, 32.41], [-2.44, 5.16, 31.06], [-9.58, 6.19, 41.28], [-1.41, 7.19, 40.04], [-9.58, 6.19, 38.79], [-7.54, 5.19, 37.48], [-9.58, 6.19, 36.21], [-1.42, 7.2, 34.91], [-9.61, 6.21, 33.64], [-1.44, 7.18, 32.34], [-9.59, 6.14, 31.11], [-6.52, 7.19, 41.28], [-8.56, 8.2, 40.04], [-6.52, 7.19, 38.79], [-4.48, 6.19, 37.48], [-6.52, 7.19, 36.21], [-8.56, 8.2, 34.91], [-6.51, 7.21, 33.63], [-8.57, 8.19, 32.34], [-6.48, 7.17, 31.03], [-5.5, 4.18, 41.28], [-7.54, 5.19, 40.04], [-5.5, 4.18, 38.79], [-3.46, 3.18, 37.48], [-5.5, 4.19, 36.21], [-7.54, 5.2, 34.94], [-5.49, 4.18, 33.64], [-7.55, 5.24, 32.43], [-5.57, 4.37, 31.08]], "relaxed_positions_A": [[-5.96, 9.71, 6.72], [-4.25, 2.81, 7.3], [-5.96, 7.52, 7.47], [-5.96, 3.99, 7.86], [-4.25, 0.62, 7.65], [-4.26, 5.67, 7.95], [-4.26, 8.54, 8.97], [-5.96, 1.19, 9.34], [-5.96, 4.26, 10.0], [-5.96, 9.24, 10.41], [-4.26, 5.8, 10.4], [-4.26, 2.4, 10.79], [-5.96, 7.08, 11.2], [-4.25, 9.88, 11.64], [-4.25, 4.87, 12.44], [-5.96, 2.12, 12.93], [-4.25, 7.5, 13.23], [-4.25, 0.78, 13.69], [-5.96, 4.24, 13.7], [-5.96, 9.28, 14.09], [-5.96, 6.28, 14.78], [-4.25, 3.75, 15.25], [-4.25, 0.75, 15.94], [-4.25, 5.79, 16.33], [-5.96, 9.25, 16.34], [-5.96, 2.53, 16.8], [-4.25, 7.91, 17.1], [-5.96, 5.16, 17.59], [-5.96, 0.15, 18.39], [-4.25, 2.89, 18.87], [-5.96, 7.55, 19.18], [-5.96, 4.24, 19.63], [-4.25, 0.77, 19.64], [-4.25, 5.77, 20.04], [-4.25, 8.76, 20.73], [-5.96, 1.27, 21.19], [-5.96, 4.26, 21.88], [-5.96, 9.26, 22.27], [-4.25, 5.79, 22.29], [-4.25, 2.48, 22.74], [-5.96, 7.14, 23.05], [-4.25, 9.88, 23.53], [-4.29, 4.83, 24.3], [-5.97, 2.1, 24.85], [-4.26, 7.49, 25.09], [-4.27, 0.75, 25.58], [-5.95, 4.22, 25.6], [-5.9, 9.23, 26.03], [-5.85, 6.2, 26.78], [-4.25, 3.72, 27.1], [-4.28, 0.69, 27.84], [-4.24, 5.77, 28.23], [-5.97, 9.1, 28.3], [-6.03, 2.4, 28.55], [-3.89, 7.95, 29.21], [-5.72, 4.57, 29.44], [-2.55, 9.71, 6.72], [-0.85, 2.81, 7.3], [-2.55, 7.52, 7.47], [-2.55, 3.99, 7.86], [-0.85, 0.62, 7.65], [-0.86, 5.67, 7.95], [-0.85, 8.54, 8.97], [-2.55, 1.19, 9.34], [-2.55, 4.26, 10.0], [-2.55, 9.24, 10.41], [-0.85, 5.8, 10.4], [-0.85, 2.4, 10.79], [-2.55, 7.08, 11.2], [-0.85, 9.88, 11.64], [-0.85, 4.87, 12.44], [-2.55, 2.12, 12.93], [-0.85, 7.5, 13.23], [-0.85, 0.78, 13.69], [-2.55, 4.24, 13.7], [-2.55, 9.28, 14.09], [-2.55, 6.28, 14.78], [-0.85, 3.75, 15.25], [-0.85, 0.75, 15.94], [-0.85, 5.79, 16.33], [-2.55, 9.25, 16.34], [-2.55, 2.53, 16.8], [-0.85, 7.91, 17.1], [-2.55, 5.16, 17.59], [-2.55, 0.15, 18.39], [-0.85, 2.89, 18.87], [-2.55, 7.55, 19.18], [-2.55, 4.24, 19.63], [-0.85, 0.77, 19.64], [-0.85, 5.77, 20.04], [-0.85, 8.76, 20.73], [-2.55, 1.27, 21.19], [-2.55, 4.26, 21.88], [-2.55, 9.26, 22.27], [-0.85, 5.79, 22.29], [-0.85, 2.48, 22.74], [-2.55, 7.14, 23.05], [-0.85, 9.88, 23.53], [-0.86, 4.83, 24.3], [-2.56, 2.11, 24.78], [-0.85, 7.56, 25.2], [-0.85, 0.78, 25.54], [-2.58, 4.23, 25.51], [-2.6, 9.3, 25.97], [-2.7, 6.19, 26.64], [-0.88, 3.76, 27.09], [-0.9, 0.84, 27.79], [-0.86, 5.85, 28.02], [-2.45, 9.34, 28.19], [-2.65, 2.6, 28.55], [-0.9, 7.96, 27.83], [-2.46, 5.03, 29.43], [-9.36, 9.71, 6.72], [-7.66, 2.81, 7.3], [-9.36, 7.52, 7.47], [-9.36, 3.99, 7.86], [-7.66, 0.62, 7.65], [-7.66, 5.67, 7.95], [-7.66, 8.54, 8.97], [-9.36, 1.19, 9.34], [-9.36, 4.26, 10.0], [-9.36, 9.24, 10.41], [-7.66, 5.8, 10.4], [-7.66, 2.4, 10.79], [-9.36, 7.08, 11.2], [-7.66, 9.88, 11.64], [-7.66, 4.87, 12.44], [-9.36, 2.12, 12.93], [-7.66, 7.5, 13.23], [-7.66, 0.78, 13.69], [-9.36, 4.24, 13.7], [-9.36, 9.28, 14.09], [-9.36, 6.28, 14.78], [-7.66, 3.75, 15.25], [-7.66, 0.75, 15.94], [-7.66, 5.79, 16.33], [-9.36, 9.25, 16.34], [-9.36, 2.53, 16.8], [-7.66, 7.91, 17.1], [-9.36, 5.16, 17.59], [-9.36, 0.15, 18.39], [-7.66, 2.89, 18.87], [-9.36, 7.55, 19.18], [-9.36, 4.24, 19.63], [-7.66, 0.77, 19.64], [-7.66, 5.77, 20.04], [-7.66, 8.76, 20.73], [-9.36, 1.27, 21.19], [-9.36, 4.26, 21.88], [-9.36, 9.26, 22.27], [-7.66, 5.79, 22.29], [-7.66, 2.48, 22.74], [-9.36, 7.14, 23.05], [-7.66, 9.88, 23.53], [-7.62, 4.84, 24.32], [-9.34, 2.09, 24.83], [-7.66, 7.46, 25.31], [-7.65, 0.71, 25.56], [-9.34, 4.23, 25.52], [-9.37, 9.32, 25.93], [-9.32, 6.1, 26.63], [-7.68, 3.76, 27.17], [-7.65, 0.7, 27.86], [-7.6, 5.77, 28.33], [-9.35, 9.13, 28.18], [-9.45, 2.45, 28.46], [-7.66, 7.89, 27.93], [-9.49, 5.95, 29.51], [-4.46, 1.19, 41.3], [-6.51, 2.2, 40.06], [-4.46, 1.19, 38.8], [-2.42, 0.19, 37.5], [-4.46, 1.19, 36.23], [-6.51, 2.2, 34.93], [-4.45, 1.17, 33.59], [-6.49, 2.22, 32.35], [-4.4, 1.17, 31.09], [-1.4, 2.19, 41.3], [-3.44, 3.2, 40.06], [-1.4, 2.2, 38.8], [-9.57, 1.19, 37.5], [-1.4, 2.2, 36.23], [-3.44, 3.2, 34.92], [-1.42, 2.17, 33.62], [-3.47, 3.21, 32.34], [-1.34, 2.15, 31.21], [-8.55, 3.2, 41.3], [-0.38, 4.2, 40.06], [-8.55, 3.2, 38.8], [-6.51, 2.2, 37.5], [-8.55, 3.2, 36.23], [-0.37, 4.19, 34.93], [-8.53, 3.21, 33.62], [-0.38, 4.19, 32.37], [-8.42, 3.28, 31.13], [-3.44, 8.21, 41.3], [-5.49, 9.22, 40.06], [-3.44, 8.21, 38.8], [-1.4, 7.21, 37.5], [-3.44, 8.22, 36.23], [-5.48, 9.22, 34.93], [-3.45, 8.22, 33.61], [-5.48, 9.2, 32.28], [-3.64, 8.03, 30.94], [-0.38, 9.22, 41.3], [-2.42, 0.19, 40.06], [-0.38, 9.22, 38.8], [-8.55, 8.21, 37.5], [-0.38, 9.22, 36.23], [-2.41, 0.18, 34.92], [-0.36, 9.21, 33.57], [-2.42, 0.13, 32.27], [-0.37, 9.27, 30.99], [-7.53, 0.19, 41.3], [-9.57, 1.19, 40.06], [-7.53, 0.19, 38.8], [-5.49, 9.22, 37.5], [-7.53, 0.19, 36.23], [-9.57, 1.19, 34.93], [-7.52, 0.19, 33.62], [-9.55, 1.19, 32.36], [-7.52, 0.18, 31.15], [-2.42, 5.2, 41.3], [-4.46, 6.21, 40.06], [-2.42, 5.2, 38.8], [-0.38, 4.2, 37.5], [-2.42, 5.21, 36.23], [-4.47, 6.21, 34.95], [-2.42, 5.2, 33.64], [-4.46, 6.2, 32.4], [-2.49, 5.21, 31.11], [-9.57, 6.21, 41.3], [-1.4, 7.21, 40.06], [-9.57, 6.21, 38.8], [-7.53, 5.21, 37.5], [-9.57, 6.21, 36.23], [-1.41, 7.22, 34.92], [-9.62, 6.23, 33.65], [-1.43, 7.21, 32.31], [-9.59, 6.2, 31.15], [-6.51, 7.21, 41.3], [-8.55, 8.21, 40.06], [-6.51, 7.21, 38.8], [-4.46, 6.21, 37.5], [-6.51, 7.21, 36.23], [-8.55, 8.21, 34.93], [-6.5, 7.24, 33.6], [-8.55, 8.21, 32.35], [-6.45, 7.19, 30.97], [-5.48, 4.2, 41.3], [-7.53, 5.2, 40.06], [-5.49, 4.2, 38.8], [-3.44, 3.2, 37.5], [-5.48, 4.2, 36.23], [-7.53, 5.21, 34.95], [-5.49, 4.2, 33.66], [-7.54, 5.27, 32.42], [-5.58, 4.4, 31.11]], "largest_force_eV_per_A": 0.047}, "run_times": ["structure search with the learned potential PET-MAD and D3 (258 atoms): 458 s on 16 vCPUs (AMD EPYC).", "r²SCAN+rVV10 potentials and edges of a bulk crystal in our DFT code (28 atoms): 9 s on 16 vCPUs (AMD EPYC).", "HSE06 band edges of a bulk crystal in our DFT code (28 atoms): 7 s on 60 vCPUs (AMD EPYC).", "r²SCAN+rVV10 relaxation of a slab in our DFT code, 3 runs (90 to 258 atoms): 68 to 835 s each on 16 vCPUs (AMD EPYC).", "r²SCAN+rVV10 single point of a slab in our DFT code (258 atoms): 518 s on 60 vCPUs (AMD EPYC).", "r²SCAN+rVV10 single point of a slab in our DFT code, 2 runs (90 to 168 atoms): 41 to 233 s each on 16 vCPUs (AMD EPYC)."]}